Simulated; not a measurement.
{"formula": "Ba8CaB6N12", "space_group": "Pm-3m", "property": "elastic stiffness", "method": {"name": "r²SCAN, from the stresses under strains of about 1% with the atoms relaxed, at 0 K", "program": "dft", "known_error": "In our tests of r²SCAN on semiconductors and insulators without moments, the bulk modulus was typically 6% from the measured one (167 crystals), and the shear modulus 4%, mostly too high (57)."}, "notes": ["The constants are the independent ones, in Voigt's notation.", "The first three moduli are a polycrystal's, as Hill's means of Reuss's and Voigt's bounds, and they give the sound speeds and the Debye temperature. The hydrostatic bulk modulus is a single crystal's, in the limit of zero pressure. The minimum conductivity is Cahill's estimate of what vibrations alone would carry in the same solid fully disordered, at high temperature, and isn't the crystal's.", "An elastically stable crystal can still have unstable vibrations.", "The remaining notes are on the crystal's structure and ground state.", "The gap in r²SCAN is typically 20 to 30% too narrow, by our tests."], "values": {"bulk_modulus_GPa": 68.7, "shear_modulus_GPa": 29.3, "young_modulus_GPa": 76.9, "poisson_ratio": 0.31, "elastically_stable": true, "elastic_constants_GPa": {"C11": 116, "C12": 44.9, "C44": 25.7}, "density_g_per_cm3": 4.6, "hydrostatic_bulk_modulus_GPa": 68.7, "bulk_modulus_bounds_GPa": [68.7, 68.7], "shear_modulus_bounds_GPa": [28.9, 29.7], "universal_anisotropy_index": 0.14, "bulk_over_shear_modulus": 2.35, "young_moduli_along_x_y_z_GPa": [91.1, 91.1, 91.1], "linear_compressibilities_along_x_y_z_per_TPa": [4.86, 4.86, 4.86], "longitudinal_sound_speed_km_per_s": 4.84, "transverse_sound_speed_km_per_s": 2.52, "mean_sound_speed_km_per_s": 2.82, "debye_temperature_K": 319, "minimum_lattice_thermal_conductivity_W_per_m_K": 0.79}, "structure": {"cell": {"a": 7.914}, "sites": [["Ba", "8g", 0.2613, 0.2613, 0.2613], ["Ca", "1a", 0, 0, 0], ["B", "3c", 0, 0.5, 0.5], ["B", "3d", 0.5, 0, 0], ["N", "6e", 0.3286, 0, 0], ["N", "6f", 0.1691, 0.5, 0.5]], "relaxed_in": "r²SCAN", "starting_structure": "a guess, made by putting other elements into another crystal's structure, and relaxing or resizing it with learned potentials"}, "ground_state": {"method": "r²SCAN", "program": "dft", "energy_above_hull_meV_per_atom": 3, "magnetic_order": "none"}, "run_times": {"this_property": ["r²SCAN relaxation in a fixed cell for the elastic constants, 2 runs (27 atoms, 54 k-points, 4 steps): 20 to 23 s each on 16 vCPUs (AMD EPYC)."]}}